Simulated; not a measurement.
{"subject": "Diffusion of the Ni interstitial along the Σ5 (210)[001] symmetric tilt boundary of NiSi2 (fluorite)", "series": ["Interstitials diffusing along the Σ5 (210)[001] symmetric tilt boundary of NiSi2 (fluorite), in which the moving element changes", "Diffusion of the Ni interstitial along grain boundaries of NiSi2 (fluorite), in which the boundary changes"], "method": "Plane-wave PAW r²SCAN, at a cutoff of 480 eV, with no spin–orbit coupling, zero-point energy, tunnelling or entropy. The periodic cell has 252 sites and one defect, 10.8 Å from its images. Its size is fixed, as are the atoms at its second boundary, 12.9 Å away. The perfect crystal's cell has 96 sites, and meshes that are about as dense. A learned potential proposed the defect's forms and the hops between them, some of several atoms at once, within about 4.5 Å of the boundary. An optimiser of ours then relaxed on r²SCAN's forces the forms that might be lowest, and the forms and saddles of the lowest routes, aiming at 0.03 eV/Å, on 3 k-points and with a Gaussian smearing of 0.25 eV. Those runs had no spin. Hops in which atoms pass from site to site in a ring round the cell, or that take an antisite about half its width from the rest of the defect, were left out. Each relaxed hop was traced from end to end, in steps that move no atom by more than about 1 Å, so a short one may have no points but its ends and its top. No frequencies were calculated. Each energy is a single point on 19 k-points, with a search for lower electronic states, extrapolated from a smearing of 0.15 eV. There the program solves a few k-points and interpolates to the rest, and the search's trials take a coarser mesh. The other methods are such single points on r²SCAN's deciding structures, on 19 k-points, scaled to their own volume of NiSi2: PBEsol (360 eV, lengths × 1.0007) and RPBE (360 eV, lengths × 1.0174). Lengths, charges and moments are r²SCAN's. A route is a chain of hops that carries the defect on without end, at least partly along the named direction, and its migration barrier is its highest point over that defect's lowest form. Forms with Ni on the other element's site, beside an extra atom of that, were sought too, and a barrier counts from one if it's lowest. Hops to them weren't sought systematically, though any that turned up count, and that atom wasn't followed away. The clean boundary has the crystal's composition, and a strongly bound defect may mean that a real one doesn't. Each migration barrier counts from the lowest state in its own cell, so where the boundary binds the mover it can have a higher one than the crystal and still carry more.", "known_errors": "In random cases without a gap, a second search, twice as hard and on another potential, changed the easiest direction's value by 0.03 eV on average (2% of the mean value), and by over 0.1 eV in 4 of 32, and the other direction's by 0.02 eV on average (1% of the mean value), and by over 0.1 eV in 3 of 32. In tests, mostly of metals' grain boundaries, a new search in a cell of about twice the area changed the easiest direction's value by 0.15 eV on average (8% of the mean value), and by over 0.1 eV in 7 of 12, and the other direction's by 0.13 eV on average (6% of the mean value), and by over 0.1 eV in 3 of 11. One ordered boundary or interface at 0 K isn't a real one, which is more disordered and has many routes. ", "lab_check": "Too few measurements could be compared to pass or fail our migration barriers in conducting compounds. The mean error of r²SCAN was 1.56 eV for 3 loosely measured activation energies of guests in films of TiN (205% of their size, with all of ours too high). Such measurements disagree widely, and a film may have open gaps between its grains.", "clean_boundary": {"method": "r²SCAN", "crystal": "fluorite", "sigma": 5, "disorientation_deg": 36.87, "energy_J_m2": 0.953, "excess_volume_A": 0.22, "roomiest_hole_radius_A": 2.45, "roomiest_hole_radius_in_the_bulk_A": 2.33, "repeat_in_coincidence_cells": 2, "found_by": "A search of 6,243 trials on interatomic potentials, ranked by the learned PET-MAD, varied the grains' slide, the boundary's number of atoms and its repeat, at the crystal's composition. r²SCAN relaxed the lowest candidates, and this is the lowest of those that ended soundly, or the simplest that ties with it. Another form lies within 3% of its energy.", "parted_faces": "That work of separation is to the faces that its cut leaves. "}, "doubts": ["Some of these results are doubtful; see the notes after them."], "in_the_perfect_crystal": [{"defect": "the Ni interstitial", "searched": {"PET-MAD": {"starts": 144, "forms": 6, "paths": 185}, "r²SCAN": {"forms": 6, "paths": 1}}, "forms": [{"form": "A", "atoms_between_sites": ["Ni"], "Ni_atom_farthest_off_a_site": {"neighbours_A": {"Si": [2.4, 2.4, 2.41, 2.41, 2.41, 2.41, 2.42, 2.42], "Ni": [2.71, 2.71, 2.71, 2.71, 2.72, 2.73]}, "next_atom_beyond_those_A": 4.46, "Voronoi_volume_A3": 10.6, "from_the_nearest_Ni_site_A": 2.68, "Bader_charge_e": -0.13}, "host_atoms_well_off_their_sites": 1, "over_the_lowest_form_eV": {"r²SCAN": 0.0}}, {"form": "B", "antisites": ["Ni on Si"], "atoms_between_sites": ["Si"], "Ni_atom_farthest_off_a_site": {"neighbours_A": {"Si": [2.14, 2.35, 2.35, 2.35], "Ni": [2.31, 2.56, 2.56, 2.56]}, "next_atom_beyond_those_A": 3.06, "Voronoi_volume_A3": 12.9, "from_the_nearest_Ni_site_A": 1.98, "Bader_charge_e": -0.4}, "host_atoms_well_off_their_sites": 2, "over_the_lowest_form_eV": {"r²SCAN": 1.45}}, {"form": "C", "antisites": ["Ni on Si", "Si on Ni"], "atoms_between_sites": ["Ni"], "Ni_atom_farthest_off_a_site": {"neighbours_A": {"Si": [2.28, 2.28, 2.29, 2.3, 2.49, 2.5, 2.57], "Ni": [2.48, 2.54, 2.69, 2.7, 2.78, 2.79]}, "next_atom_beyond_those_A": 3.15, "Voronoi_volume_A3": 10.5, "from_the_nearest_Ni_site_A": 2.4, "Bader_charge_e": -0.3}, "host_atoms_well_off_their_sites": 3, "over_the_lowest_form_eV": {"r²SCAN": 1.47}}, {"form": "D", "antisites": ["Ni on Si", "Si on Ni"], "atoms_between_sites": ["Ni"], "Ni_atom_farthest_off_a_site": {"neighbours_A": {"Si": [2.16, 2.27, 2.28, 2.31, 2.47, 2.67, 2.68, 2.76], "Ni": [2.43, 2.56, 2.57]}, "next_atom_beyond_those_A": 3.03, "Voronoi_volume_A3": 10.6, "from_the_nearest_Ni_site_A": 2.25, "Bader_charge_e": -0.47}, "host_atoms_well_off_their_sites": 3, "over_the_lowest_form_eV": {"r²SCAN": 1.68}}, {"form": "E", "antisites": ["Ni on Si", "Ni on Si", "Si on Ni"], "atoms_between_sites": ["Si"], "Ni_atom_farthest_off_a_site": {"neighbours_A": {"Si": [2.25, 2.52, 2.52, 2.65, 2.65, 2.66, 2.68], "Ni": [2.5, 2.51, 2.51]}, "next_atom_beyond_those_A": 3.42, "Voronoi_volume_A3": 13.8, "from_the_nearest_Ni_site_A": 2.27, "Bader_charge_e": -0.13}, "host_atoms_well_off_their_sites": 4, "over_the_lowest_form_eV": {"r²SCAN": 3.0}}, {"form": "F", "atoms_between_sites": ["Ni", "Ni"], "Ni_atom_farthest_off_a_site": {"neighbours_A": {"Si": [2.37, 2.37, 2.39, 2.39, 2.41, 2.41, 2.42, 2.43], "Ni": [2.66, 2.68, 2.7, 2.72, 2.75]}, "next_atom_beyond_those_A": 3.82, "Voronoi_volume_A3": 10.6, "from_the_nearest_Ni_site_A": 2.68, "Bader_charge_e": -0.23}, "host_atoms_well_off_their_sites": 2, "over_the_lowest_form_eV": {"r²SCAN": 3.05}}], "main_hops": [{"hop": 1, "between_forms": ["A", "B"], "atoms_that_move_A": [["Ni", 2.24], ["Si", 1.77]], "Ni_at_the_top": {"neighbours_A": {"Si": [2.15, 2.24, 2.24, 2.37], "Ni": [2.35, 2.4, 2.41]}, "next_atom_beyond_those_A": 3.03, "Voronoi_volume_A3": 12.7, "Bader_charge_e": -0.51}, "top_over_its_two_ends_eV": {"r²SCAN": [1.69, 0.24]}, "top_over_the_lowest_form_eV": {"r²SCAN": 1.69}}], "lowest_route_in_any_direction": {"hops_in_a_repeat": 2, "repeat_A": 3.8, "highest_hop": 1, "migration_barrier_eV": {"r²SCAN": 1.69, "PBEsol": 1.6, "RPBE": 1.4}}}], "at_the_boundary": [{"defect": "the Ni interstitial", "searched": {"PET-MAD": {"starts": 358, "forms": 102, "paths": 718}, "r²SCAN": {"forms": 17, "paths": 11, "further_tops_looked_at": 20}}, "forms": [{"form": "A", "atoms_between_sites": ["Ni", "Si"], "Ni_atom_farthest_off_a_site": {"height_A": 0.96, "neighbours_A": {"Si": [2.26, 2.36, 2.36, 2.39, 2.47, 2.54], "Ni": [2.4, 2.52, 2.71]}, "next_atom_beyond_those_A": 3.62, "Voronoi_volume_A3": 12.5, "from_the_nearest_Ni_site_A": 2.17, "Bader_charge_e": -0.37}, "host_atoms_well_off_their_sites": 2, "over_the_lowest_form_eV": {"r²SCAN": 0.0}}, {"form": "B", "antisites": ["Ni on Si"], "atoms_between_sites": ["Si", "Si"], "Ni_atom_farthest_off_a_site": {"height_A": 0.94, "neighbours_A": {"Si": [2.27, 2.35, 2.39, 2.4, 2.54, 2.6], "Ni": [2.41, 2.53, 2.66]}, "next_atom_beyond_those_A": 3.51, "Voronoi_volume_A3": 12.8, "from_the_nearest_Ni_site_A": 2.21, "Bader_charge_e": -0.31}, "host_atoms_well_off_their_sites": 3, "over_the_lowest_form_eV": {"r²SCAN": 0.06}}, {"form": "C", "antisites": ["Ni on Si"], "atoms_between_sites": ["Si", "Si", "Si", "Si"], "Ni_atom_farthest_off_a_site": {"height_A": 1.91, "neighbours_A": {"Si": [2.3, 2.33, 2.37, 2.67, 2.69, 2.72], "Ni": [2.49, 2.55, 2.56, 2.86]}, "next_atom_beyond_those_A": 3.48, "Voronoi_volume_A3": 13.3, "from_the_nearest_Ni_site_A": 2.21, "Bader_charge_e": -0.21}, "host_atoms_well_off_their_sites": 5, "over_the_lowest_form_eV": {"r²SCAN": 0.12}}, {"form": "D", "atoms_between_sites": ["Ni", "Si", "Si"], "Ni_atom_farthest_off_a_site": {"height_A": 0.97, "neighbours_A": {"Si": [2.26, 2.35, 2.36, 2.41, 2.47, 2.55], "Ni": [2.41, 2.52, 2.7]}, "next_atom_beyond_those_A": 3.65, "Voronoi_volume_A3": 12.5, "from_the_nearest_Ni_site_A": 2.17, "Bader_charge_e": -0.38}, "host_atoms_well_off_their_sites": 3, "over_the_lowest_form_eV": {"r²SCAN": 0.14}}, {"form": "E", "antisites": ["Ni on Si"], "atoms_between_sites": ["Si", "Si"], "Ni_atom_farthest_off_a_site": {"height_A": 0.21, "neighbours_A": {"Si": [2.3, 2.34, 2.35, 2.37, 2.49, 2.89], "Ni": [2.45, 2.51, 2.51]}, "next_atom_beyond_those_A": 3.59, "Voronoi_volume_A3": 12.8, "from_the_nearest_Ni_site_A": 2.29, "Bader_charge_e": -0.33}, "host_atoms_well_off_their_sites": 3, "over_the_lowest_form_eV": {"r²SCAN": 0.19}}, {"form": "F", "atoms_between_sites": ["Ni", "Si", "Si", "Si"], "Ni_atom_farthest_off_a_site": {"height_A": 0.94, "neighbours_A": {"Si": [2.25, 2.37, 2.39, 2.42, 2.43, 2.58], "Ni": [2.4, 2.5, 2.67]}, "next_atom_beyond_those_A": 3.65, "Voronoi_volume_A3": 12.5, "from_the_nearest_Ni_site_A": 2.16, "Bader_charge_e": -0.35}, "host_atoms_well_off_their_sites": 3, "over_the_lowest_form_eV": {"r²SCAN": 0.27}}, {"form": "G", "antisites": ["Ni on Si"], "atoms_between_sites": ["Si", "Si"], "Ni_atom_farthest_off_a_site": {"height_A": 1.93, "neighbours_A": {"Si": [2.27, 2.31, 2.34, 2.62, 2.8, 2.83], "Ni": [2.48, 2.52, 2.54, 2.85]}, "next_atom_beyond_those_A": 3.31, "Voronoi_volume_A3": 13.3, "from_the_nearest_Ni_site_A": 2.31, "Bader_charge_e": -0.22}, "host_atoms_well_off_their_sites": 3, "over_the_lowest_form_eV": {"r²SCAN": 0.32}}, {"form": "H", "atoms_between_sites": ["Ni", "Si", "Si", "Si"], "Ni_atom_farthest_off_a_site": {"height_A": 0.98, "neighbours_A": {"Si": [2.3, 2.38, 2.42, 2.46, 2.46, 2.47], "Ni": [2.41, 2.51, 2.58]}, "next_atom_beyond_those_A": 3.63, "Voronoi_volume_A3": 12.6, "from_the_nearest_Ni_site_A": 2.18, "Bader_charge_e": -0.32}, "host_atoms_well_off_their_sites": 4, "over_the_lowest_form_eV": {"r²SCAN": 0.41}}, {"form": "I", "antisites": ["Ni on Si", "Ni on Si"], "atoms_between_sites": ["Si", "Si", "Si", "Si", "Si"], "Ni_atom_farthest_off_a_site": {"height_A": 0.17, "neighbours_A": {"Si": [2.29, 2.35, 2.35, 2.36, 2.4, 2.41], "Ni": [2.44, 2.47]}, "next_atom_beyond_those_A": 3.59, "Voronoi_volume_A3": 12.2, "from_the_nearest_Ni_site_A": 2.26, "Bader_charge_e": -0.5}, "host_atoms_well_off_their_sites": 6, "over_the_lowest_form_eV": {"r²SCAN": 0.47}}, {"form": "J", "antisites": ["Ni on Si"], "atoms_between_sites": ["Si", "Si", "Si", "Si"], "Ni_atom_farthest_off_a_site": {"height_A": 1.91, "neighbours_A": {"Si": [2.28, 2.35, 2.36, 2.64, 2.75, 2.78], "Ni": [2.49, 2.53, 2.56, 2.84]}, "next_atom_beyond_those_A": 3.41, "Voronoi_volume_A3": 13.4, "from_the_nearest_Ni_site_A": 2.3, "Bader_charge_e": -0.21}, "host_atoms_well_off_their_sites": 4, "over_the_lowest_form_eV": {"r²SCAN": 0.63}}, {"form": "K", "antisites": ["Ni on Si", "Ni on Si", "Si on Ni"], "atoms_between_sites": ["Si", "Si"], "Ni_atom_farthest_off_a_site": {"height_A": 0.15, "neighbours_A": {"Si": [2.25, 2.35, 2.36, 2.39, 2.44, 2.45], "Ni": [2.47, 2.54]}, "next_atom_beyond_those_A": 3.21, "Voronoi_volume_A3": 12.9, "from_the_nearest_Ni_site_A": 2.22, "Bader_charge_e": -0.41}, "host_atoms_well_off_their_sites": 5, "over_the_lowest_form_eV": {"r²SCAN": 0.69}}, {"form": "L", "antisites": ["Ni on Si", "Si on Ni"], "atoms_between_sites": ["Ni", "Si", "Si", "Si"], "Ni_atom_farthest_off_a_site": {"height_A": 1.02, "neighbours_A": {"Si": [2.24, 2.26, 2.36, 2.39, 2.43, 2.52], "Ni": [2.41, 2.69]}, "next_atom_beyond_those_A": 3.63, "Voronoi_volume_A3": 13.0, "from_the_nearest_Ni_site_A": 2.16, "Bader_charge_e": -0.46}, "host_atoms_well_off_their_sites": 5, "over_the_lowest_form_eV": {"r²SCAN": 0.97}}, {"form": "M", "atoms_between_sites": ["Ni", "Si", "Si", "Si", "Si"], "Ni_atom_farthest_off_a_site": {"height_A": 0.61, "neighbours_A": {"Si": [2.16, 2.3, 2.35, 2.4, 2.44], "Ni": [2.55, 2.59, 2.71]}, "next_atom_beyond_those_A": 3.0, "Voronoi_volume_A3": 13.5, "from_the_nearest_Ni_site_A": 2.35, "Bader_charge_e": -0.33}, "host_atoms_well_off_their_sites": 5, "over_the_lowest_form_eV": {"r²SCAN": 1.35}}, {"form": "N", "atoms_between_sites": ["Ni", "Si", "Si", "Si", "Si"], "Ni_atom_farthest_off_a_site": {"height_A": 0.61, "neighbours_A": {"Si": [2.19, 2.22, 2.34, 2.43, 2.6, 2.86], "Ni": [2.55, 2.63, 2.76, 2.81]}, "next_atom_beyond_those_A": 3.29, "Voronoi_volume_A3": 12.8, "from_the_nearest_Ni_site_A": 2.39, "Bader_charge_e": -0.36}, "host_atoms_well_off_their_sites": 4, "over_the_lowest_form_eV": {"r²SCAN": 1.6}}], "main_hops": [{"hop": 1, "between_forms": ["M", "N"], "atoms_that_move_A": [["Si", 1.67]], "Si_at_the_top": {"height_A": 1.54, "neighbours_A": {"Ni": [2.21, 2.31, 2.46], "Si": [2.35, 2.53]}, "next_atom_beyond_those_A": 2.94, "Voronoi_volume_A3": 15.1, "Bader_charge_e": 0.26}, "top_over_its_two_ends_eV": {"r²SCAN": [0.39, 0.14]}, "top_over_the_lowest_form_eV": {"r²SCAN": 1.74}}, {"hop": 2, "between_forms": ["L", "K"], "atoms_that_move_A": [["Ni", 2.58], ["Si", 0.95]], "Ni_at_the_top": {"height_A": 0.54, "neighbours_A": {"Si": [2.22, 2.25, 2.3, 2.32]}, "next_atom_beyond_those_A": 2.77, "Voronoi_volume_A3": 15.1, "Bader_charge_e": -0.36}, "top_over_its_two_ends_eV": {"r²SCAN": [0.88, 1.16]}, "top_over_the_lowest_form_eV": {"r²SCAN": 1.85}}, {"hop": 3, "between_forms": ["N", "F"], "atoms_that_move_A": [["Ni", 2.22], ["Si", 0.81]], "Ni_at_the_top": {"height_A": 0.47, "neighbours_A": {"Si": [2.17, 2.35, 2.37, 2.41, 2.6], "Ni": [2.52, 2.56]}, "next_atom_beyond_those_A": 3.01, "Voronoi_volume_A3": 14.0, "Bader_charge_e": -0.27}, "top_over_its_two_ends_eV": {"r²SCAN": [0.27, 1.59]}, "top_over_the_lowest_form_eV": {"r²SCAN": 1.87}}, {"hop": 4, "between_forms": ["I", "J"], "atoms_that_move_A": [["Ni", 2.31], ["Si", 0.93]], "Ni_at_the_top": {"height_A": 0.65, "neighbours_A": {"Si": [2.2, 2.28, 2.28]}, "next_atom_beyond_those_A": 2.58, "Voronoi_volume_A3": 14.8, "Bader_charge_e": -0.27}, "top_over_its_two_ends_eV": {"r²SCAN": [1.42, 1.26]}, "top_over_the_lowest_form_eV": {"r²SCAN": 1.88}}], "lowest_route_along_[001]": {"hops_in_a_repeat": 12, "repeat_A": {"[001]": 2.69, "[1-20]": 6.02}, "highest_hop": 4, "migration_barrier_eV": {"r²SCAN": 1.88, "PBEsol": 1.88, "RPBE": 1.67}}, "lowest_route_along_[1-20]": {"hops_in_a_repeat": 12, "repeat_A": {"[001]": 2.69, "[1-20]": 6.02}, "highest_hop": 4, "migration_barrier_eV": {"r²SCAN": 1.88, "PBEsol": 1.88, "RPBE": 1.67}}}], "result": {"in the perfect crystal": {"migration_barrier_eV": {"r²SCAN": 1.69, "PBEsol": 1.6, "RPBE": 1.4}}, "along [001]": {"migration_barrier_eV": {"r²SCAN": 1.88, "PBEsol": 1.88, "RPBE": 1.67}}, "along [1-20]": {"migration_barrier_eV": {"r²SCAN": 1.88, "PBEsol": 1.88, "RPBE": 1.67}}, "segregation_energy_eV_negative_if_bound": {"r²SCAN": -2.5, "PBEsol": -2.39, "RPBE": -2.29}, "easiest_top_over_the_lowest_state_in_the_perfect_crystal_eV": {"r²SCAN": -0.62, "PBEsol": -0.5, "RPBE": -0.62}, "easiest_direction_less_the_perfect_crystal_eV": {"r²SCAN": 0.19, "PBEsol": 0.29, "RPBE": 0.27}, "agreement": "The methods agree on the sign. In r²SCAN, PBEsol and RPBE the migration barrier is higher along the boundary. They span 0.10 eV, or 34% of the largest.", "with_the_segregation_energy_counted": {"about": "That difference plus the segregation energy is the change in the activation energy of the flux that this defect carries, while it's dilute and in equilibrium with the perfect crystal. A strongly bound one soon fills its sites, and then gains less. Another defect may carry more.", "easiest_direction_less_the_perfect_crystal_eV": {"r²SCAN": -2.31, "PBEsol": -2.1, "RPBE": -2.03}, "agreement": "The methods agree on the sign. In r²SCAN, PBEsol and RPBE that flux has a lower activation energy along the boundary. They span 0.28 eV, or 12% of the largest."}, "log10_rates": {"about": "The common logarithm of (kT/h) exp(−E/kT), per second, with that migration barrier as E. The prefactor is assumed, and entropies and correlation are left out, so it may be off by a few powers of ten. It's for a defect that is already there.", "at_100_C": {"easiest direction": {"r²SCAN": -12.5, "PBEsol": -12.5, "RPBE": -9.7, "spread": 2.8}, "perfect crystal": {"r²SCAN": -9.9, "PBEsol": -8.7, "RPBE": -6.0, "spread": 3.9}}, "at_400_C": {"easiest direction": {"r²SCAN": -0.9, "PBEsol": -0.9, "RPBE": 0.6, "spread": 1.5}, "perfect crystal": {"r²SCAN": 0.5, "PBEsol": 1.2, "RPBE": 2.7, "spread": 2.2}}}}, "structures": {"of": "the Ni interstitial, at the boundary, relaxed in r²SCAN", "cell_A": [[10.7722, 0.0, 0.0], [5.3861, 12.0437, 0.0], [0.0, 0.0, 25.7388]], "boundary_at_z_A": 12.87, "symbols": "Si Si Si Si Si Si Si Si Si Si Si Si Si Si Si Si Si Si Si Si Si Si Si Si Si Si Si Si Ni Ni Ni Ni Ni Ni Ni Ni Ni Ni Ni Ni Ni Ni Si Si Si Si Si Si Si Si Si Si Si Si Si Si Si Si Si Si Si Si Si Si Si Si Si Si Si Si Si Si Si Si Si Si Si Si Si Si Si Si Si Si Si Si Si Si Si Si Si Si Si Si Si Si Si Si Si Si Si Si Si Si Si Si Si Si Si Si Si Si Si Si Si Si Si Si Si Si Si Si Si Si Si Si Si Si Si Si Si Si Si Si Si Si Si Si Si Si Si Si Si Si Si Si Si Si Si Si Si Si Si Si Si Si Si Si Si Si Si Si Si Si Si Si Si Si Si Si Si Si Si Si Si Si Si Si Si Si Si Si Ni Ni Ni Ni Ni Ni Ni Ni Ni Ni Ni Ni Ni Ni Ni Ni Ni Ni Ni Ni Ni Ni Ni Ni Ni Ni Ni Ni Ni Ni Ni Ni Ni Ni Ni Ni Ni Ni Ni Ni Ni Ni Ni Ni Ni Ni Ni Ni Ni Ni Ni Ni Ni Ni Ni Ni Ni Ni Ni Ni Ni Ni Ni Ni Ni Ni Ni Ni Ni Ni Ni", "lowest_form_A": [[1.38, 4.05, 0.1], [4.01, 4.06, 0.12], [-1.51, 4.12, 0.16], [4.1, 9.95, 0.28], [1.2, 1.73, 1.26], [6.46, 7.84, 1.29], [1.62, 7.74, 1.3], [3.99, 5.5, 23.76], [6.82, 5.53, 23.78], [1.36, 5.6, 23.8], [-1.44, 5.64, 23.81], [6.92, 7.82, 24.72], [3.88, 7.79, 24.83], [2.76, 2.06, 25.24], [9.46, 10.07, 0.1], [12.09, 10.08, 0.12], [6.57, 10.14, 0.16], [12.18, 15.97, 0.28], [9.27, 7.75, 1.26], [14.54, 13.86, 1.29], [9.7, 13.76, 1.3], [12.07, 11.52, 23.76], [14.9, 11.56, 23.78], [9.44, 11.62, 23.8], [6.64, 11.66, 23.81], [15.0, 13.84, 24.72], [11.96, 13.81, 24.83], [10.84, 8.08, 25.24], [2.7, 5.97, 0.09], [7.93, 6.08, 0.41], [4.0, 7.81, 1.36], [-0.06, 3.63, 1.92], [2.58, 9.78, 1.99], [2.78, 9.78, 24.13], [-0.1, 3.77, 24.14], [10.78, 11.99, 0.09], [16.01, 12.1, 0.41], [12.08, 13.83, 1.36], [8.02, 9.65, 1.92], [10.65, 15.8, 1.99], [10.86, 15.8, 24.13], [7.97, 9.79, 24.14], [3.98, 5.64, 2.28], [1.36, 5.45, 2.3], [-1.4, 5.47, 2.36], [6.72, 5.47, 2.42], [4.02, 9.02, 3.59], [1.33, 3.01, 3.65], [4.0, 3.03, 3.68], [-1.33, 3.01, 3.73], [1.33, 6.63, 4.83], [-1.31, 6.61, 4.83], [4.02, 6.62, 4.84], [6.77, 6.61, 4.87], [4.01, 4.22, 5.96], [4.05, 10.21, 5.99], [1.35, 4.22, 5.98], [-1.33, 4.2, 6.01], [6.75, 7.76, 7.23], [1.36, 1.74, 7.26], [4.04, 7.79, 7.25], [1.34, 7.8, 7.26], [-1.33, 5.36, 8.42], [1.33, 5.36, 8.43], [6.73, 5.36, 8.38], [4.02, 5.38, 8.37], [6.77, 8.97, 9.54], [1.35, 2.96, 9.58], [4.09, 8.95, 9.63], [1.34, 8.99, 9.63], [1.38, 6.54, 10.86], [-1.4, 6.53, 10.88], [4.04, 6.53, 10.82], [6.82, 6.31, 10.94], [-1.68, 4.27, 11.85], [1.44, 4.24, 11.97], [2.62, 9.96, 12.38], [4.03, 7.97, 12.98], [1.43, 7.92, 13.0], [6.91, 7.93, 13.04], [1.29, 2.08, 13.15], [4.21, 10.32, 14.12], [-1.1, 4.19, 14.17], [3.72, 4.27, 14.3], [1.41, 6.36, 15.2], [4.04, 6.61, 15.22], [6.78, 6.57, 15.26], [-1.34, 6.54, 15.31], [1.35, 3.01, 16.51], [4.05, 9.03, 16.52], [1.38, 9.0, 16.56], [6.71, 9.01, 16.61], [4.05, 5.39, 17.71], [6.7, 5.41, 17.7], [1.36, 5.43, 17.76], [-1.38, 5.43, 17.79], [1.36, 7.82, 18.86], [1.34, 1.82, 18.88], [4.02, 7.81, 18.88], [6.71, 7.83, 18.89], [-1.36, 4.28, 20.12], [4.01, 10.28, 20.14], [1.35, 4.26, 20.16], [4.02, 4.24, 20.17], [6.71, 6.68, 21.3], [4.03, 6.66, 21.31], [-1.34, 6.72, 21.34], [1.31, 6.69, 21.37], [-1.38, 3.09, 22.41], [4.05, 9.08, 22.43], [1.31, 3.08, 22.51], [4.04, 3.05, 22.52], [12.06, 11.66, 2.29], [9.44, 11.47, 2.31], [6.68, 11.5, 2.35], [14.8, 11.5, 2.42], [12.1, 15.03, 3.59], [9.42, 9.04, 3.64], [12.08, 9.06, 3.69], [6.76, 9.04, 3.73], [9.4, 12.65, 4.82], [6.76, 12.63, 4.84], [12.12, 12.63, 4.88], [14.84, 12.62, 4.9], [12.1, 10.25, 6.0], [12.12, 16.23, 5.99], [9.45, 10.25, 6.0], [6.76, 10.22, 6.0], [14.84, 13.78, 7.28], [9.45, 7.78, 7.26], [12.12, 13.8, 7.27], [9.44, 13.8, 7.26], [6.77, 11.38, 8.43], [9.43, 11.41, 8.44], [14.83, 11.35, 8.48], [12.16, 11.36, 8.51], [14.84, 14.94, 9.55], [9.42, 8.99, 9.57], [12.14, 15.01, 9.67], [9.43, 14.99, 9.52], [9.5, 12.57, 10.9], [6.72, 12.58, 10.95], [12.12, 12.44, 10.93], [14.92, 12.4, 10.97], [6.57, 10.22, 11.85], [9.59, 10.27, 11.97], [9.65, 16.22, 11.97], [12.08, 14.08, 12.99], [9.5, 14.01, 13.09], [14.97, 13.95, 13.05], [9.36, 8.08, 13.15], [12.21, 16.26, 14.17], [7.02, 10.21, 14.15], [11.84, 10.32, 14.16], [9.48, 12.4, 15.2], [12.11, 12.6, 15.18], [14.88, 12.57, 15.24], [6.73, 12.55, 15.3], [9.46, 9.02, 16.46], [12.13, 15.04, 16.53], [9.45, 15.0, 16.6], [14.8, 15.02, 16.63], [12.14, 11.42, 17.7], [14.77, 11.43, 17.72], [9.43, 11.45, 17.75], [6.71, 11.44, 17.78], [9.45, 13.83, 18.88], [9.42, 7.85, 18.87], [12.09, 13.83, 18.88], [14.79, 13.85, 18.89], [6.72, 10.3, 20.12], [12.09, 16.3, 20.15], [9.43, 10.28, 20.15], [12.1, 10.26, 20.16], [14.79, 12.7, 21.3], [12.11, 12.68, 21.31], [6.74, 12.74, 21.34], [9.4, 12.71, 21.38], [6.7, 9.12, 22.41], [12.13, 15.1, 22.43], [9.39, 9.1, 22.51], [12.12, 9.07, 22.51], [0.0, 7.23, 3.01], [5.46, 7.25, 3.2], [2.65, 4.87, 4.13], [5.41, 10.86, 4.19], [2.68, 8.42, 5.47], [0.04, 2.37, 5.5], [0.01, 5.99, 6.64], [5.38, 5.99, 6.6], [5.41, 9.59, 7.75], [2.67, 3.58, 7.74], [0.05, 1.09, 9.08], [2.68, 7.15, 9.04], [-0.02, 4.73, 10.25], [5.32, 4.75, 10.06], [2.74, 2.37, 11.29], [5.53, 8.23, 11.26], [2.79, 5.97, 12.81], [1.37, 4.24, 14.24], [5.45, 8.42, 14.79], [2.77, 2.23, 14.89], [5.36, 4.79, 15.87], [-0.07, 4.78, 16.11], [2.74, 7.17, 17.03], [-0.01, 1.14, 17.09], [2.7, 3.62, 18.38], [5.33, 9.64, 18.38], [5.37, 6.04, 19.5], [0.01, 6.07, 19.55], [-0.03, 2.44, 20.63], [2.68, 8.44, 20.65], [5.38, 10.94, 21.9], [2.68, 4.9, 21.96], [5.38, 7.29, 23.11], [-0.04, 7.33, 23.14], [8.08, 13.25, 3.02], [13.53, 13.26, 3.22], [10.74, 10.9, 4.15], [13.48, 16.88, 4.2], [10.76, 14.43, 5.48], [8.14, 8.4, 5.49], [8.09, 12.01, 6.64], [13.48, 11.99, 6.69], [13.48, 15.62, 7.77], [10.77, 9.63, 7.78], [8.08, 7.12, 9.04], [10.8, 13.16, 9.07], [8.1, 10.8, 10.25], [13.52, 10.71, 10.27], [10.7, 8.28, 11.27], [13.57, 14.24, 11.27], [10.78, 12.11, 12.93], [5.56, 11.98, 13.18], [9.48, 10.24, 14.24], [13.55, 14.4, 14.83], [10.91, 8.24, 14.85], [13.47, 10.81, 15.88], [8.01, 10.8, 16.09], [10.82, 13.18, 17.03], [8.06, 7.19, 17.09], [10.78, 9.65, 18.35], [13.41, 15.67, 18.38], [13.45, 12.06, 19.52], [8.09, 12.09, 19.55], [8.06, 8.47, 20.64], [10.76, 14.46, 20.65], [13.46, 16.97, 21.91], [10.76, 10.92, 21.95], [13.46, 13.31, 23.11], [8.04, 13.35, 23.14], [-4.04, 4.16, 11.91], [-2.62, 5.93, 13.4]], "top_of_the_easiest_route_A": [[1.38, 4.05, 0.1], [4.01, 4.06, 0.12], [-1.51, 4.12, 0.16], [4.1, 9.95, 0.28], [1.2, 1.73, 1.26], [6.46, 7.84, 1.29], [1.62, 7.74, 1.3], [3.99, 5.5, 23.76], [6.82, 5.53, 23.78], [1.36, 5.6, 23.8], [-1.44, 5.64, 23.81], [6.92, 7.82, 24.72], [3.88, 7.79, 24.83], [2.76, 2.06, 25.24], [9.46, 10.07, 0.1], [12.09, 10.08, 0.12], [6.57, 10.14, 0.16], [12.18, 15.97, 0.28], [9.27, 7.75, 1.26], [14.54, 13.86, 1.29], [9.7, 13.76, 1.3], [12.07, 11.52, 23.76], [14.9, 11.56, 23.78], [9.44, 11.62, 23.8], [6.64, 11.66, 23.81], [15.0, 13.84, 24.72], [11.96, 13.81, 24.83], [10.84, 8.08, 25.24], [2.7, 5.97, 0.09], [7.93, 6.08, 0.41], [4.0, 7.81, 1.36], [-0.06, 3.63, 1.92], [2.58, 9.78, 1.99], [2.78, 9.78, 24.13], [-0.1, 3.77, 24.14], [10.78, 11.99, 0.09], [16.01, 12.1, 0.41], [12.08, 13.83, 1.36], [8.02, 9.65, 1.92], [10.65, 15.8, 1.99], [10.86, 15.8, 24.13], [7.97, 9.79, 24.14], [3.98, 5.64, 2.29], [1.36, 5.45, 2.3], [-1.4, 5.47, 2.35], [6.72, 5.47, 2.42], [4.02, 9.01, 3.59], [1.34, 3.01, 3.65], [4.0, 3.03, 3.68], [-1.33, 3.02, 3.74], [1.33, 6.63, 4.82], [-1.32, 6.62, 4.83], [4.03, 6.62, 4.86], [6.77, 6.61, 4.9], [4.01, 4.22, 5.98], [4.04, 10.2, 6.04], [1.36, 4.23, 5.98], [-1.33, 4.21, 6.01], [6.73, 7.79, 7.24], [1.35, 1.76, 7.29], [4.03, 7.78, 7.25], [1.37, 7.78, 7.25], [-1.34, 5.38, 8.42], [1.34, 5.4, 8.44], [6.72, 5.42, 8.5], [4.05, 5.38, 8.43], [6.71, 8.81, 9.73], [1.34, 2.98, 9.58], [4.09, 8.9, 9.83], [1.35, 8.98, 9.55], [1.38, 6.57, 10.86], [-1.58, 6.59, 10.93], [4.12, 6.53, 10.9], [6.85, 4.52, 11.87], [-1.44, 4.3, 11.9], [1.43, 4.29, 12.01], [1.3, 10.15, 11.91], [4.12, 10.35, 11.91], [1.4, 7.93, 13.04], [6.87, 7.86, 12.93], [1.27, 2.09, 13.17], [4.19, 10.18, 14.2], [-1.09, 4.19, 14.22], [3.75, 4.32, 14.28], [1.44, 6.37, 15.19], [4.04, 6.68, 15.07], [6.8, 6.58, 15.24], [-1.33, 6.54, 15.35], [1.38, 3.0, 16.48], [4.08, 8.98, 16.5], [1.38, 8.97, 16.6], [6.73, 9.01, 16.6], [4.06, 5.4, 17.69], [6.7, 5.42, 17.7], [1.37, 5.43, 17.77], [-1.37, 5.43, 17.8], [1.38, 7.8, 18.87], [1.34, 1.82, 18.89], [4.02, 7.8, 18.88], [6.71, 7.83, 18.89], [-1.36, 4.28, 20.13], [4.02, 10.27, 20.14], [1.36, 4.26, 20.15], [4.03, 4.24, 20.17], [6.71, 6.67, 21.3], [4.04, 6.65, 21.31], [-1.34, 6.72, 21.34], [1.32, 6.69, 21.38], [-1.38, 3.09, 22.42], [4.05, 9.08, 22.43], [1.31, 3.08, 22.52], [4.04, 3.04, 22.52], [12.06, 11.66, 2.29], [9.44, 11.47, 2.3], [6.67, 11.49, 2.37], [14.8, 11.49, 2.44], [12.1, 15.04, 3.6], [9.41, 9.04, 3.64], [12.08, 9.06, 3.68], [6.75, 9.05, 3.73], [9.39, 12.65, 4.83], [6.76, 12.63, 4.84], [12.11, 12.63, 4.85], [14.85, 12.63, 4.89], [12.11, 10.26, 5.96], [12.11, 16.25, 5.99], [9.44, 10.25, 5.99], [6.73, 10.2, 6.06], [14.82, 13.8, 7.25], [9.46, 7.8, 7.23], [12.1, 13.8, 7.24], [9.42, 13.81, 7.25], [6.73, 11.38, 8.46], [9.4, 11.37, 8.44], [14.8, 11.38, 8.44], [12.14, 11.4, 8.43], [14.81, 15.03, 9.55], [9.41, 9.0, 9.53], [12.09, 15.0, 9.53], [9.42, 14.98, 9.54], [9.44, 12.56, 10.9], [6.69, 12.61, 10.96], [12.07, 12.61, 10.9], [14.79, 12.64, 10.88], [6.51, 10.28, 11.87], [9.48, 10.24, 12.0], [9.38, 16.26, 11.92], [11.98, 14.04, 13.06], [9.59, 14.0, 13.07], [14.97, 13.99, 13.03], [9.37, 8.07, 13.17], [12.22, 16.29, 14.22], [7.02, 10.19, 14.17], [11.86, 10.23, 14.28], [9.5, 12.38, 15.18], [12.13, 12.6, 15.19], [14.88, 12.58, 15.25], [6.76, 12.58, 15.34], [9.45, 9.03, 16.49], [12.13, 15.04, 16.56], [9.47, 15.01, 16.59], [14.8, 15.02, 16.63], [12.15, 11.4, 17.7], [14.79, 11.42, 17.69], [9.44, 11.45, 17.77], [6.7, 11.45, 17.79], [9.45, 13.83, 18.87], [9.43, 7.84, 18.89], [12.1, 13.83, 18.89], [14.79, 13.85, 18.9], [6.72, 10.3, 20.12], [12.09, 16.3, 20.15], [9.43, 10.28, 20.16], [12.11, 10.26, 20.17], [14.79, 12.69, 21.29], [12.12, 12.67, 21.3], [6.74, 12.74, 21.34], [9.4, 12.71, 21.38], [6.7, 9.12, 22.41], [12.13, 15.1, 22.43], [9.39, 9.1, 22.51], [12.12, 9.07, 22.51], [-0.0, 7.23, 3.01], [5.46, 7.24, 3.21], [2.66, 4.87, 4.14], [5.4, 10.85, 4.23], [2.68, 8.42, 5.46], [0.05, 2.38, 5.5], [0.02, 6.0, 6.63], [5.38, 5.98, 6.65], [5.38, 9.56, 7.87], [2.68, 3.6, 7.77], [-0.01, 1.13, 9.1], [2.72, 7.16, 9.07], [0.0, 4.78, 10.24], [5.34, 4.68, 10.19], [2.7, 2.36, 11.3], [6.69, 6.72, 10.95], [2.72, 6.08, 12.85], [-2.53, 5.94, 13.37], [1.39, 4.23, 14.27], [5.53, 8.42, 14.77], [2.84, 2.23, 14.86], [5.37, 4.8, 15.86], [-0.06, 4.77, 16.13], [2.75, 7.16, 17.03], [-0.02, 1.16, 17.1], [2.72, 3.62, 18.36], [5.33, 9.64, 18.36], [5.37, 6.03, 19.51], [0.02, 6.07, 19.56], [-0.02, 2.45, 20.64], [2.69, 8.43, 20.65], [5.38, 10.94, 21.9], [2.68, 4.89, 21.95], [5.38, 7.29, 23.11], [-0.04, 7.33, 23.14], [8.07, 13.25, 3.01], [13.54, 13.27, 3.21], [10.73, 10.9, 4.14], [13.48, 16.89, 4.2], [10.75, 14.43, 5.47], [8.13, 8.42, 5.48], [8.07, 12.01, 6.66], [13.47, 12.01, 6.65], [13.46, 15.63, 7.76], [10.8, 9.63, 7.75], [8.12, 7.17, 8.96], [10.75, 13.13, 9.06], [8.05, 10.76, 10.27], [13.44, 10.82, 10.25], [10.71, 8.34, 11.26], [13.42, 14.48, 11.31], [10.84, 11.91, 12.86], [5.51, 12.02, 13.42], [9.46, 10.21, 14.27], [13.53, 14.43, 14.8], [10.89, 8.23, 14.89], [13.47, 10.78, 15.84], [8.02, 10.82, 16.12], [10.83, 13.17, 17.03], [8.07, 7.18, 17.1], [10.79, 9.64, 18.37], [13.41, 15.67, 18.39], [13.46, 12.05, 19.49], [8.09, 12.09, 19.56], [8.06, 8.47, 20.64], [10.76, 14.45, 20.65], [13.46, 16.96, 21.91], [10.76, 10.92, 21.96], [13.46, 13.31, 23.1], [8.04, 13.35, 23.14], [4.72, 8.17, 12.22]]}, "notes_on_the_results": {"doubts": ["For the Ni interstitial, at the boundary: its route along [001] passes a form with an atom on another element's site, and such routes weren't sought systematically.", "For the Ni interstitial, at the boundary: its route along [1-20] passes a form with an atom on another element's site, and such routes weren't sought systematically.", "For the Ni interstitial, in the perfect crystal: its route in any direction passes a form with an atom on another element's site, and such routes weren't sought systematically."]}, "run_times": ["search for forms and paths on the learned potential PET-MAD (253 atoms): 23,732 s on 16 vCPUs (AMD EPYC).", "r²SCAN relaxations of forms, paths and saddles in the DFT code, 32 runs (253 atoms): 125 to 2,312 s each on 16 vCPUs (AMD EPYC, Intel Xeon).", "search for forms and paths on the learned potential PET-MAD, 10 runs (97 to 253 atoms): 4 to 3,344 s each on 8 vCPUs (AMD EPYC, Intel Xeon).", "r²SCAN single point, with a search for lower electronic states, in the DFT code, 18 runs (253 atoms): 56 to 78 s each on one H100.", "PBEsol stresses of the perfect crystal, for its lattice, in the DFT code (3 atoms): 6 s on 16 vCPUs (AMD EPYC).", "PBEsol single point, with a search for lower electronic states, in the DFT code, 3 runs (253 atoms): 28 to 45 s each on one H100.", "RPBE stresses of the perfect crystal, for its lattice, in the DFT code (3 atoms): 6 s on 16 vCPUs (AMD EPYC).", "RPBE single point, with a search for lower electronic states, in the DFT code, 3 runs (253 atoms): 31 to 47 s each on one H100.", "r²SCAN single point, with a search for lower electronic states, in the DFT code (252 atoms): 59 s on one H200.", "PBEsol single point, with a search for lower electronic states, in the DFT code (252 atoms): 736 s on 16 vCPUs (AMD EPYC).", "RPBE single point, with a search for lower electronic states, in the DFT code (252 atoms): 974 s on 16 vCPUs (AMD EPYC).", "r²SCAN relaxations of forms, paths and saddles in the DFT code, 5 runs (97 atoms): 223 to 410 s each on 8 vCPUs (AMD EPYC).", "r²SCAN single point, with a search for lower electronic states, in the DFT code, 8 runs (96 to 97 atoms): 339 to 528 s each on 8 vCPUs (AMD EPYC).", "PBEsol single point, with a search for lower electronic states, in the DFT code, 3 runs (96 to 97 atoms): 146 to 212 s each on 8 vCPUs (AMD EPYC, Intel Xeon).", "RPBE single point, with a search for lower electronic states, in the DFT code, 3 runs (96 to 97 atoms): 197 to 233 s each on 8 vCPUs (AMD EPYC)."]}